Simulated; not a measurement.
{"formula": "Cu11P3", "space_group": "Amm2", "property": "orbital make-up of the electronic states", "method": {"name": "r²SCAN, with Löwdin's projections of the states", "program": "our DFT code", "known_error": "In our tests on 61 crystals, our DFT code and VASP agreed within 0.05 eV on a centre and 1 point on a share nine times in ten, but another choice of orbitals often changes a share by 10 to 60% of itself, and typically moves a centre by 0.1 eV, or by 0.3 for an early metal's d and 0.7 for a metal's p."}, "notes": ["Our DFT code projects the states on free atoms' orbitals, made orthogonal by Löwdin's method, and our own script averages over energy, so counts and shares are approximate.", "A shell's centre is the mean energy of the middle 80% of its filled states, over all its element's atoms, and its marks are the means around their 10% and 90% points. Its count includes its share of the bonds, so a formally empty shell has one too.", "Energies are from the Fermi level, and states are counted down to −12 eV, or −17 for P 3p. A shell may have gaps between its marks, so its centre is a mean and needn't be a level. Weight in a distant band can pull a mark far out, and the centre too.", "Densities of states are of both spins, and are converged to about 5%, except beside narrow peaks and in dips. Those at the Fermi level are averaged over about 0.1 eV, so beside a steep edge they take in its tail.", "The rest of the states lies in shells that aren't named, such as most elements' outer s, or in no orbital, as between the atoms. Most metals' empty p shells aren't projected on, so their neighbours' counts and shares take in part of that weight."], "values": {"filled_shells": {"Cu 3d": {"electrons_per_atom": 9.7, "centre_eV": -3.46, "lower_mark_eV": -5.1, "upper_mark_eV": -2.2}, "P 3p": {"electrons_per_atom": 4.2, "centre_eV": -5.05, "lower_mark_eV": -7.9, "upper_mark_eV": -0.9}}, "states_at_the_fermi_level_per_eV_per_atom": 0.16, "mean_states_per_eV_per_atom_in_ranges_from_the_fermi_level": {"−1.5 to 0 eV": 0.35, "−0.3 to 0 eV": 0.2, "0 to 0.3 eV": 0.18, "0 to 1.5 eV": 0.22}, "shares_at_the_fermi_level_percent": {"P 3p": 32, "Cu 3d": 29, "the rest": 39}, "states_at_the_fermi_level_per_eV_per_atom_of_its_element": {"Cu 3d": 0.059, "P 3p": 0.23}}, "structure": {"cell": {"a": 4.086, "b": 17.917, "c": 4.499}, "sites": [["Cu", "2a", 0, 0, 0], ["Cu", "4d", 0, 0.0713, 0.4916], ["Cu", "4d", 0, 0.2143, 0.4589], ["Cu", "4e", 0.5, 0.071, 0.7963], ["Cu", "4e", 0.5, 0.1435, 0.2853], ["Cu", "4e", 0.5, 0.2117, 0.7973], ["P", "2b", 0.5, 0, 0.3294], ["P", "4d", 0, 0.1457, 0.9549]], "relaxed_in": "r²SCAN", "starting_structure": "a guess, made by putting other elements into another crystal's structure, and relaxing or resizing it with learned potentials"}, "ground_state": {"method": "r²SCAN", "program": "our DFT code", "energy_above_hull_meV_per_atom": 94, "magnetic_order": "none"}, "notes_on_the_results": {"notes": ["Within 1.5 eV of the Fermi level the density of states, per eV and atom and averaged over about 0.1 eV, is highest (0.52) at the lower end of that range. Within 1.5 eV of the Fermi level it is lowest (0.16) at the Fermi level."]}, "run_times": {"this_property": ["Our DFT code, r²SCAN single point with density of states (14 atoms, 576 k-points, 3,600-point k-mesh for the density of states): 3.2 min on 16 vCPUs (Intel Xeon)."]}}